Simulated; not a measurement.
{"formula": "HfPN3", "space_group": "C2/c", "property": "elastic stiffness", "method": {"name": "r²SCAN, from the stresses under strains of about 1% with the atoms relaxed, at 0 K", "program": "dft", "known_error": "In our tests of r²SCAN on semiconductors and insulators without moments, the bulk modulus was typically 6% from the measured one (167 crystals), and the shear modulus 4%, mostly too high (57)."}, "notes": ["The constants are the independent ones, in Voigt's notation, with x along a and y in the plane of a and b.", "The first three moduli are a polycrystal's, as Hill's means of Reuss's and Voigt's bounds, and they give the sound speeds and the Debye temperature. The hydrostatic bulk modulus is a single crystal's, in the limit of zero pressure. The minimum conductivity is Cahill's estimate of what vibrations alone would carry in the same solid fully disordered, at high temperature, and isn't the crystal's.", "An elastically stable crystal can still have unstable vibrations.", "The values leave out spin–orbit coupling.", "The remaining notes are on the crystal's structure and ground state.", "The gap in r²SCAN is typically 20 to 30% too narrow, by our tests."], "caution": "The crystal's structure or ground state is in some doubt; see the notes after the results.", "structure": {"cell": {"a": 9.774, "b": 8.764, "c": 5.234, "beta": 105.22}, "sites": [["Hf", "4e", 0, 0.1021, 0.25], ["Hf", "4e", 0, 0.6748, 0.25], ["P", "8f", 0.2095, 0.4068, 0.2553], ["N", "8f", 0.1202, 0.1048, 0.6546], ["N", "8f", 0.1282, 0.2561, 0.1327], ["N", "8f", 0.1428, 0.4677, 0.5044]], "relaxed_in": "r²SCAN", "starting_structure": "a guess, made by putting other elements into another crystal's structure, and relaxing or resizing it with learned potentials"}, "values": {"bulk_modulus_GPa": 214, "shear_modulus_GPa": 119, "young_modulus_GPa": 301, "poisson_ratio": 0.27, "elastically_stable": true, "elastic_constants_GPa": {"C11": 418, "C12": 121, "C13": 110, "C22": 316, "C23": 162, "C33": 452, "C44": 158, "C55": 99.2, "C66": 125, "C15": 36.8, "C25": -16.5, "C35": 76.5, "C46": -9.0}, "density_g_per_cm3": 7.72, "hydrostatic_bulk_modulus_GPa": 208, "bulk_modulus_bounds_GPa": [208, 219], "shear_modulus_bounds_GPa": [108, 129], "universal_anisotropy_index": 1.0, "bulk_over_shear_modulus": 1.8, "young_moduli_along_x_y_z_GPa": [353, 214, 295], "linear_compressibilities_along_x_y_z_per_TPa": [1.64, 1.72, 1.44], "longitudinal_sound_speed_km_per_s": 6.94, "transverse_sound_speed_km_per_s": 3.92, "mean_sound_speed_km_per_s": 4.36, "debye_temperature_K": 588, "minimum_lattice_thermal_conductivity_W_per_m_K": 1.7}, "ground_state": {"method": "r²SCAN", "program": "dft", "energy_above_hull_meV_per_atom": 0, "magnetic_order": "none"}, "notes_on_the_results": {"notes": ["The remaining notes are on the crystal's structure and ground state.", "Started from a learned potential's guess instead, DFT relaxes the crystal into another form, with space group C2/c and 11.52 Å³ per atom, which is 8 meV per atom lower, and which the energy above the hull doesn't count."]}, "run_times": {"this_property": ["r²SCAN relaxation in a fixed cell for the elastic constants, 9 runs (20 atoms, 90 k-points): from 10 s (1 step) to 35 s (7 steps) on 16 vCPUs (AMD EPYC), summing to 3.3 min."]}}